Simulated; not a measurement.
{"series": "Adsorption of light diatomic gases on Si(110), with one H on each top Si atom", "what_changes": "the molecule", "about": "These values are gathered from the members' own records, and the series may have further members that aren't given here. A pair of members is compared in the methods that have both. The methods disagree on it if two put it in opposite orders, each by more than any stated margin, and it's otherwise too close to tell if one is within that margin. Signs are counted likewise. A percentage is null where the mean size is within the margin. Agreement between methods doesn't show that they're right.", "quantities": [{"quantity": "adsorption energy, in eV", "methods_and_checks": ["Plane-wave PAW DFT, with one adsorbate in a periodic slab's cell. A learned potential proposed the poses, r²SCAN+rVV10 relaxed the best, and the other functionals took its lowest structure, which they relaxed again on metals and left as it was elsewhere, so another form may be lower in them. Each value is for the lowest structure found in which the adsorbate stays whole, counted from the clean slab and the free adsorbate, and is negative for binding. A member that reacted in every start, or in effect in its lowest structure, is missing. Reactions weren't searched for and no barrier was calculated, so a member with no remark on a lower product may be only metastable too. Members can also differ in their cell, as each one's coverage shows, and unlike surfaces in their slab's thickness and in how fully they're ended."], "members": [{"member": "H2", "note": "0.8 per nm²; no bond to the surface; its class is unchecked against measurements", "r²SCAN+rVV10": -0.03, "rev-vdW-DF2": -0.04, "RPBE-D3": -0.05, "HSE06-D3": -0.05, "ωB97M-V": -0.05}, {"member": "N2", "note": "0.8 per nm²; no bond to the surface; its class is unchecked against measurements", "r²SCAN+rVV10": -0.08, "rev-vdW-DF2": -0.08, "RPBE-D3": -0.09, "HSE06-D3": -0.1, "ωB97M-V": -0.09}, {"member": "CO", "note": "0.8 per nm²; no bond to the surface; its class is unchecked against measurements", "r²SCAN+rVV10": -0.09, "rev-vdW-DF2": -0.09, "RPBE-D3": -0.1, "HSE06-D3": -0.12, "ωB97M-V": -0.11}, {"member": "NO", "note": "0.8 per nm²; no bond to the surface; the search also met a lower product of a reaction, at -0.81 eV in r²SCAN+rVV10; its class is unchecked against measurements", "r²SCAN+rVV10": -0.12, "rev-vdW-DF2": -0.12, "RPBE-D3": -0.11, "HSE06-D3": -0.11, "ωB97M-V": -0.11}], "agreement": {"margin": 0.05, "all methods": {"on_each_member's_sign": {"agree": 3, "disagree": 0, "too_close_to_tell": 1}, "on_each_pair's_order": {"agree": 1, "disagree": 0, "too_close_to_tell": 5}}, "rev-vdW-DF2 against r²SCAN+rVV10": {"on_each_member's_sign": {"agree": 3, "disagree": 0, "too_close_to_tell": 1}, "on_each_pair's_order": {"agree": 1, "disagree": 0, "too_close_to_tell": 5}, "mean_difference": -0.0025, "mean_absolute_difference_as_percent_of_the_mean_size": 3.1, "mean_absolute_difference_in_changes_between_members_as_percent_of_their_mean_size": null}, "RPBE-D3 against r²SCAN+rVV10": {"on_each_member's_sign": {"agree": 3, "disagree": 0, "too_close_to_tell": 1}, "on_each_pair's_order": {"agree": 1, "disagree": 0, "too_close_to_tell": 5}, "mean_difference": -0.0075, "mean_absolute_difference_as_percent_of_the_mean_size": 15.6, "mean_absolute_difference_in_changes_between_members_as_percent_of_their_mean_size": null}, "HSE06-D3 against r²SCAN+rVV10": {"on_each_member's_sign": {"agree": 3, "disagree": 0, "too_close_to_tell": 1}, "on_each_pair's_order": {"agree": 2, "disagree": 0, "too_close_to_tell": 4}, "mean_difference": -0.015, "mean_absolute_difference_as_percent_of_the_mean_size": 25.0, "mean_absolute_difference_in_changes_between_members_as_percent_of_their_mean_size": null}, "ωB97M-V against r²SCAN+rVV10": {"on_each_member's_sign": {"agree": 3, "disagree": 0, "too_close_to_tell": 1}, "on_each_pair's_order": {"agree": 2, "disagree": 0, "too_close_to_tell": 4}, "mean_difference": -0.01, "mean_absolute_difference_as_percent_of_the_mean_size": 18.8, "mean_absolute_difference_in_changes_between_members_as_percent_of_their_mean_size": null}}}]}